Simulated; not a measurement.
{"formula": "BaCrNiAs2", "space_group": "I-4m2", "property": "magnetic ground state among collinear orders", "method": {"name": "r²SCAN", "program": "dft", "known_error": "On metals of V to Ni other than oxides and halides in our tests, it told rightly whether a magnet has a net moment or is an antiferromagnet in 82 of 96, made strong magnets' net moments 14% too large on average, and gave moments to 13 of 22 that have no magnetic order. Its competing phases and elements may have used any of our builds. Put on one zero, their energies agreed within 0.13 meV per atom in nine of ten, but about one magnetic run in fifty ended in another state."}, "notes": ["The moments are spins alone, and a site's is that within a sphere whose radius is about 0.4 of its atom's shortest bond.", "The polarisation is averaged over about 0.1 eV.", "r²SCAN can give a metal moments that are too large, or that the real one lacks, and can choose the wrong order."], "caution": "Some of these results are doubtful; see the notes after them.", "values": {"magnetic_order": "ferrimagnetic", "kind_of_order_is_decided_in_this_method": true, "net_moment_μB_per_formula_unit": 2.0, "magnetisation_T": 0.22, "site_moments_μB": {"Cr": 2.74, "Ni": -0.7, "As": -0.15}, "spin_polarisation_at_fermi_level_percent": 100, "whole_band_gap_of_the_insulating_spin_eV": 0.52, "list_of_orders": [{"order": "parallel spins on Cr with Ni opposed", "energy_meV_per_magnetic_atom": 0}, {"order": "spins opposed in none of the Cr–Cr pairs at 3.99 Å and half at 7.19 Å", "energy_meV_per_magnetic_atom": 8.6}, {"order": "spins opposed in none of the Cr–Cr pairs at 3.99 Å and all at 7.19 Å", "energy_meV_per_magnetic_atom": 25}, {"order": "spins opposed in half of the Cr–Cr pairs at 3.99 Å and half at 7.19 Å", "energy_meV_per_magnetic_atom": 93}, {"order": "spins opposed in all of the Cr–Cr pairs at 3.99 Å and half at 7.19 Å", "energy_meV_per_magnetic_atom": 205}]}, "structure": {"cell": {"a": 3.993, "c": 13.225}, "sites": [["Ba", "2a", 0, 0, 0], ["Cr", "2c", 0, 0.5, 0.25], ["Ni", "2d", 0, 0.5, 0.75], ["As", "4e", 0, 0, 0.3542]], "relaxed_in": "r²SCAN", "starting_structure": "a guess, made by putting other elements into another crystal's structure, and relaxing or resizing it with learned potentials"}, "ground_state": {"method": "r²SCAN", "program": "dft", "energy_above_hull_meV_per_atom": 0}, "notes_on_the_results": {"notes": ["By their coarse meshes of k-points, the list's energies can be several meV off.", "Spins are opposed in all of the Cr–Ni pairs at 2.82 Å and in none of the Cr–Cr pairs at 3.99 Å.", "This is the lowest state found from seven collinear starts. The list's distances and energies, per Cr or Ni atom, are from rougher runs with fewer k-points, on the structure relaxed from parallel spins. With the two compared states relaxed and with the full k-points, the best other state of short period whose large spins aren't parallel (spins opposed in none of the pairs at 3.99 Å and all at 7.19 Å) lies 24 meV per Cr or Ni atom higher. An order that turns over less often, as with two layers up and two down, or unevenly, as with one spin in four, lies closer to parallel spins, at +9.9 meV per Cr or Ni atom with the full k-points, but isn't counted as the best other state. The list leaves out the state without moments, which lies at +445.", "It is a half-metal, with its gap in the minority spin."]}}